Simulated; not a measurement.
{"material": "R-3c Al₂O₃(0001) on P6₃/mmc WS₂(0001)", "family": "junctions of semiconductors and insulators", "design": {"substrate": "WS2", "film": "Al2O3", "fit": 1}, "method": "One abrupt interface between two stoichiometric slabs in vacuum, at 0 K, with the film strained to the substrate. Indices are on the axes of each space group's standard setting. Each crystal was relaxed beforehand in r²SCAN+rVV10 in VASP. The learned potential PET-MAD ranked its faces and endings, and with D3 chose the arrangement, and but for magnetic metals and some other magnets set the film's thinning and inner displacements and each slab's far face, which DFT holds as they are. r²SCAN+rVV10 in our DFT code (PAW, 480 eV, dipole correction) relaxed up to 6 Å on each side of the interface, and the same atoms of each slab alone, for up to three pairs of endings. The values are those of the pair with the highest work of separation less the cost of its two cuts, which is the potential's less what the bare slabs gain in DFT. Band edges are those of the unstrained bulk crystals in HSE06, plus any spin–orbit shift from r²SCAN in VASP, lined up by the atoms' potentials in each slab's middle, and followed to the interface along any field there.", "check_against_measurements": {"summary": "The valence offsets were compared with published measurements on 103 pairs, whatever face was measured, and the conduction offsets on 40, many of them derived from measured gaps. They were 0.91 and 0.93 eV off (root mean square). Half of the valence offsets were within 0.38 eV, but 19 missed by over 1 eV, and the worst by 3.9 eV. Sorted afterwards, those with a face that is said to be made neutral by a partly filled plane, or with a warning of a field, did no better than predicting no change, and those with a gap of over 6 eV were about 1.2 eV off. The work and the dipole are unchecked. About a fifth of the library was added after this comparison: most of its magnets, ordered alloys and semimetals, every crystal of over 24 atoms, and those with Pr, Nd or a noble gas.", "properties": {"valence offset": {"bar": "missed, with a mean error in a change of 0.92 eV, against a bar of 0.35 and 1.76 for predicting no change", "least_change_taken_as_resolved": "0.95 eV"}, "conduction offset": {"bar": "missed, with a mean error in a change of 0.70 eV, against a bar of 0.35 and 1.42 for predicting no change", "least_change_taken_as_resolved": "0.95 eV"}}}, "known_limit": "Our DFT code often warns that a k-mesh, which is shifted off Γ, lacks the crystal's symmetry. For 107 bulk crystals with that warning, the HSE06 gaps were within 0.1 eV of VASP's. Its effect on the slabs is untested.", "warnings": ["Nothing tests how far the two crystals would react in time, or whether this interface could be grown. Other faces, endings or oxygen contents can give very different values."], "substrate": {"formula": "WS2", "space_group": "P6_3/mmc", "lattice_lengths_A": [3.167, 3.167, 12.419], "face": "(0001)", "cells_in_the_ending": 1, "outer_planes_before_relaxing": "S, W at 1.6 Å", "on_the_relaxed_bare_face": "each element's outermost atom lies at a depth of 0.0 Å for S and 1.6 Å for W", "hse06_gap_eV": 1.5, "r2scan_rvv10_gap_without_spin_orbit_coupling_eV": 1.11, "spin_orbit_coupling_included": true, "bare_ionisation_energy_eV": 5.46, "bare_electron_affinity_eV": 3.95}, "film": {"formula": "Al2O3", "space_group": "R-3c", "lattice_lengths_A": [4.749, 4.749, 12.952], "face": "(0001)", "cells_in_the_ending": 1, "outer_planes_before_relaxing": "Al, O₃ at 0.8 Å, Al at 1.7 Å, Al at 2.2 Å", "on_the_relaxed_bare_face": "each element's outermost atom lies at a depth of 0.0 Å for Al and 0.1 Å for O", "note": "The lattice lengths are the unstrained crystal's, and the bare levels the strained film's.", "hse06_gap_eV": 8.2, "r2scan_rvv10_gap_without_spin_orbit_coupling_eV": 7.18, "spin_orbit_coupling_included": false, "bare_ionisation_energy_eV": 7.97, "bare_electron_affinity_eV": -0.22}, "fit": "3 cells of Al₂O₃(0001) on 7 of WS₂(0001), with [1-100] along [5-4-10], in 60.8 Å² and 204 atoms; the film is strained by +1.9% and +1.9% in the plane and −0.8% along its normal", "values": {"valence_offset_eV": -1.88, "conduction_offset_eV": 4.81, "work_of_separation_J_per_m2": 0.43, "shortest_distance_across_A": 2.81, "interface_dipole_eV": 0.64, "alignment": "straddling (type I), with the lower conduction edge in WS₂ and the higher valence edge in WS₂"}, "standard_errors": {}, "definitions": {"valence_offset_eV": "The film's valence edge less the substrate's.", "conduction_offset_eV": "The film's conduction edge less the substrate's.", "work_of_separation_J_per_m2": "The energy to part the interface into two relaxed slabs, with the film still strained.", "shortest_distance_across_A": "The shortest distance between an atom of the substrate and one of the film.", "interface_dipole_eV": "How far joining raises the film's levels against the substrate's, from where a common vacuum level puts them."}, "search": ["the learned potential PET-MAD, with D3's dispersion, relaxed 32 placings, and has a work of separation of 0.67 J/m² for this one", "WS₂ ends, before relaxing and in one cell of its face, in S, W at 1.6 Å", "Al₂O₃ ends, before relaxing and in one cell of its face, in Al, O₃ at 0.8 Å, Al at 1.7 Å, Al at 2.2 Å"], "other_endings": [], "bonding": "shortest distance across 2.81 Å (Al–S, the film's atom first); contacts within 1.17 times their covalent radii and 0.7 Å of both atoms' shortest: none", "structure": {"cell_A": [[-1.584, 8.229, 0.0], [-6.335, -5.486, 0.0], [0.0, 0.0, 53.76]], "symbols": "S W S S W S S W S S W S S W S S W S S W S S W S S W S S W S S W S S W S S W S S W S S W S S W S S W S S W S S W S S W S S W S S W S S W S S W S S W S S W S S W S S W S Al O O O Al Al O O O Al Al O O O Al Al O O O Al Al O O O Al Al O O O Al Al O O O Al Al O O O Al Al O O O Al Al O O O Al Al O O O Al Al O O O Al Al O O O Al Al O O O Al Al O O O Al Al O O O Al Al O O O Al Al O O O Al Al O O O Al Al O O O Al Al O O O Al Al O O O Al Al O O O Al Al O O O Al", "substrate_atoms": 84, "positions_from_the_learned_potential_A": [[-3.17, -1.83, 7.01], [-4.75, -0.92, 8.58], [-3.17, -1.83, 10.14], [-4.75, -0.91, 13.19], [-3.17, -1.83, 14.75], [-4.75, -0.91, 16.32], [-3.17, -1.83, 19.4], [-4.75, -0.91, 20.96], [-3.17, -1.83, 22.52], [-4.74, -0.97, 25.59], [-3.18, -1.87, 27.2], [-4.82, -0.96, 28.71], [-4.75, 0.91, 7.01], [-6.34, 1.83, 8.58], [-4.75, 0.91, 10.14], [-6.33, 1.83, 13.19], [-4.75, 0.91, 14.75], [-6.33, 1.83, 16.32], [-4.75, 0.91, 19.4], [-6.33, 1.83, 20.96], [-4.75, 0.91, 22.52], [-6.34, 1.78, 25.56], [-4.77, 0.87, 27.14], [-6.34, 1.78, 28.7], [-1.58, 0.91, 7.01], [-3.17, 1.83, 8.58], [-1.58, 0.91, 10.14], [-3.17, 1.83, 13.19], [-1.58, 0.91, 14.75], [-3.17, 1.83, 16.32], [-1.58, 0.91, 19.4], [-3.17, 1.83, 20.96], [-1.58, 0.91, 22.52], [-3.18, 1.78, 25.56], [-1.59, 0.88, 27.12], [-3.18, 1.79, 28.68], [-3.17, 3.66, 7.01], [-4.75, 4.57, 8.58], [-3.17, 3.66, 10.14], [-4.75, 4.57, 13.19], [-3.17, 3.66, 14.75], [-4.75, 4.57, 16.32], [-3.17, 3.66, 19.4], [-4.75, 4.57, 20.96], [-3.17, 3.66, 22.52], [-4.76, 4.55, 25.59], [-3.17, 3.61, 27.12], [-4.73, 4.47, 28.71], [-6.33, 3.66, 7.01], [-6.34, -3.66, 8.58], [-6.33, 3.66, 10.14], [-6.33, -3.66, 13.19], [-6.33, 3.66, 14.75], [-6.33, -3.66, 16.32], [-6.33, 3.66, 19.4], [-6.33, -3.66, 20.96], [-6.33, 3.66, 22.52], [-6.34, -3.71, 25.56], [-6.34, 3.6, 27.13], [-6.35, -3.71, 28.68], [-6.33, -1.83, 7.01], [-1.58, 4.57, 8.58], [-6.33, -1.83, 10.14], [-1.58, 4.57, 13.19], [-6.33, -1.83, 14.75], [-1.58, 4.57, 16.32], [-6.33, -1.83, 19.4], [-1.58, 4.57, 20.96], [-6.33, -1.83, 22.52], [-1.59, 4.53, 25.55], [-6.35, -1.88, 27.12], [-1.59, 4.52, 28.68], [-1.58, 6.4, 7.01], [-1.58, -0.92, 8.58], [-1.58, 6.4, 10.14], [-1.58, -0.91, 13.19], [-1.58, 6.4, 14.75], [-1.58, -0.91, 16.32], [-1.58, 6.4, 19.4], [-1.58, -0.91, 20.96], [-1.58, 6.4, 22.52], [-1.61, -0.97, 25.6], [-1.58, 6.36, 27.14], [-1.56, -0.91, 28.71], [-1.08, -0.15, 46.75], [-2.75, -0.43, 46.59], [-1.58, 6.77, 46.59], [-3.65, 5.1, 46.59], [-3.19, -1.98, 45.74], [-5.3, -3.81, 45.47], [-4.18, -0.85, 44.47], [-5.26, 4.83, 44.47], [-3.3, 6.54, 44.47], [-1.08, -0.15, 43.61], [-3.19, -1.98, 43.14], [-1.7, 6.96, 42.31], [-0.59, 1.25, 42.31], [-2.53, -0.43, 42.31], [-2.13, 5.34, 41.49], [-1.08, -0.15, 40.99], [-3.1, 6.46, 40.17], [-7.37, 3.03, 40.17], [-5.43, 4.7, 40.17], [-3.19, -1.98, 39.35], [-3.72, 0.76, 38.85], [-3.81, 5.13, 38.03], [-2.71, -0.58, 38.03], [-4.64, -2.26, 38.03], [-1.08, -0.15, 37.21], [-3.19, -1.98, 36.7], [-2.05, 0.97, 35.88], [-3.15, 6.68, 35.88], [-7.55, 2.87, 35.89], [-2.14, 5.33, 35.04], [-1.07, -0.15, 34.56], [-2.74, -0.36, 33.75], [-1.63, 6.75, 33.73], [-3.6, 5.05, 33.75], [-3.19, -1.97, 32.76], [-3.71, 0.79, 32.45], [-4.13, -0.77, 31.65], [-5.34, 4.83, 31.65], [-3.26, 6.47, 31.64], [-1.1, -0.18, 31.24], [-4.25, 3.51, 46.75], [-5.92, 3.23, 46.59], [-3.17, 2.2, 46.59], [-5.24, 0.53, 46.59], [-6.36, 1.68, 45.74], [-2.13, 5.34, 45.47], [-7.35, 2.81, 44.47], [-6.84, 0.26, 44.47], [-4.88, 1.97, 44.47], [-4.25, 3.51, 43.61], [-6.36, 1.68, 43.14], [-3.28, 2.39, 42.31], [-3.76, 4.9, 42.31], [-5.7, 3.23, 42.31], [-3.72, 0.76, 41.49], [-4.25, 3.51, 40.99], [-4.69, 1.88, 40.17], [-2.62, 3.94, 40.17], [-7.02, 0.13, 40.17], [-6.36, 1.68, 39.35], [-5.3, -3.81, 38.85], [-5.39, 0.56, 38.03], [-5.87, 3.08, 38.03], [-1.48, 6.89, 38.03], [-4.25, 3.51, 37.21], [-6.36, 1.68, 36.7], [-5.21, 4.63, 35.88], [-4.73, 2.11, 35.88], [-2.79, 3.79, 35.89], [-3.71, 0.76, 35.04], [-4.25, 3.5, 34.56], [-5.92, 3.29, 33.73], [-3.22, 2.18, 33.73], [-5.18, 0.5, 33.73], [-6.36, 1.68, 32.71], [-5.32, -3.81, 32.45], [-7.36, 2.87, 31.59], [-6.88, 0.23, 31.59], [-4.83, 1.96, 31.59], [-4.26, 3.55, 31.27], [-5.83, -1.06, 46.75], [-1.17, 4.14, 46.59], [-4.75, -2.37, 46.59], [-0.49, 1.44, 46.59], [-1.61, 2.59, 45.74], [-3.72, 0.76, 45.47], [-2.59, 3.72, 44.47], [-2.09, 1.17, 44.47], [-6.47, -2.6, 44.47], [-5.83, -1.06, 43.61], [-1.61, 2.59, 43.14], [-4.86, -2.18, 42.31], [-5.34, 0.33, 42.31], [-0.95, 4.14, 42.31], [-5.3, -3.81, 41.49], [-5.83, -1.06, 40.99], [-6.27, -2.69, 40.17], [-4.2, -0.63, 40.17], [-2.27, 1.04, 40.17], [-1.61, 2.59, 39.35], [-2.13, 5.34, 38.85], [-0.64, 1.48, 38.03], [-1.12, 3.99, 38.03], [-3.06, 2.32, 38.03], [-5.83, -1.06, 37.21], [-1.61, 2.59, 36.7], [-6.8, 0.05, 35.88], [-6.31, -2.46, 35.88], [-4.38, -0.79, 35.89], [-5.3, -3.8, 35.04], [-5.83, -1.06, 34.56], [-1.16, 4.21, 33.73], [-4.81, -2.39, 33.75], [-0.43, 1.41, 33.73], [-1.6, 2.6, 32.71], [-2.12, 5.33, 32.45], [-2.6, 3.79, 31.6], [-2.13, 1.14, 31.6], [-6.41, -2.62, 31.6], [-5.78, -1.05, 31.26]], "relaxed_positions_A": [[-3.17, -1.83, 7.01], [-4.75, -0.92, 8.58], [-3.17, -1.83, 10.14], [-4.75, -0.91, 13.19], [-3.17, -1.83, 14.75], [-4.75, -0.91, 16.32], [-3.17, -1.83, 19.4], [-4.75, -0.91, 20.96], [-3.17, -1.83, 22.52], [-4.73, -0.9, 25.64], [-3.16, -1.81, 27.23], [-4.78, -0.89, 28.76], [-4.75, 0.91, 7.01], [-6.34, 1.83, 8.58], [-4.75, 0.91, 10.14], [-6.33, 1.83, 13.19], [-4.75, 0.91, 14.75], [-6.33, 1.83, 16.32], [-4.75, 0.91, 19.4], [-6.33, 1.83, 20.96], [-4.75, 0.91, 22.52], [-6.33, 1.85, 25.62], [-4.75, 0.94, 27.19], [-6.32, 1.85, 28.76], [-1.58, 0.91, 7.01], [-3.17, 1.83, 8.58], [-1.58, 0.91, 10.14], [-3.17, 1.83, 13.19], [-1.58, 0.91, 14.75], [-3.17, 1.83, 16.32], [-1.58, 0.91, 19.4], [-3.17, 1.83, 20.96], [-1.58, 0.91, 22.52], [-3.17, 1.85, 25.62], [-1.58, 0.95, 27.18], [-3.16, 1.86, 28.75], [-3.17, 3.66, 7.01], [-4.75, 4.57, 8.58], [-3.17, 3.66, 10.14], [-4.75, 4.57, 13.19], [-3.17, 3.66, 14.75], [-4.75, 4.57, 16.32], [-3.17, 3.66, 19.4], [-4.75, 4.57, 20.96], [-3.17, 3.66, 22.52], [-4.75, 4.61, 25.64], [-3.16, 3.68, 27.18], [-4.73, 4.56, 28.76], [-6.33, 3.66, 7.01], [-6.34, -3.66, 8.58], [-6.33, 3.66, 10.14], [-6.33, -3.66, 13.19], [-6.33, 3.66, 14.75], [-6.33, -3.66, 16.32], [-6.33, 3.66, 19.4], [-6.33, -3.66, 20.96], [-6.33, 3.66, 22.52], [-6.33, -3.64, 25.61], [-6.33, 3.67, 27.19], [-6.33, -3.64, 28.74], [-6.33, -1.83, 7.01], [-1.58, 4.57, 8.58], [-6.33, -1.83, 10.14], [-1.58, 4.57, 13.19], [-6.33, -1.83, 14.75], [-1.58, 4.57, 16.32], [-6.33, -1.83, 19.4], [-1.58, 4.57, 20.96], [-6.33, -1.83, 22.52], [-1.58, 4.6, 25.62], [-6.34, -1.81, 27.18], [-1.58, 4.59, 28.75], [-1.58, 6.4, 7.01], [-1.58, -0.92, 8.58], [-1.58, 6.4, 10.14], [-1.58, -0.91, 13.19], [-1.58, 6.4, 14.75], [-1.58, -0.91, 16.32], [-1.58, 6.4, 19.4], [-1.58, -0.91, 20.96], [-1.58, 6.4, 22.52], [-1.59, -0.9, 25.65], [-1.57, 6.42, 27.19], [-1.56, -0.86, 28.76], [-1.08, -0.16, 46.86], [-2.75, -0.44, 46.71], [-1.58, 6.76, 46.71], [-3.65, 5.09, 46.71], [-3.19, -1.99, 45.86], [-5.3, -3.82, 45.58], [-4.18, -0.86, 44.59], [-5.26, 4.82, 44.59], [-3.3, 6.53, 44.59], [-1.08, -0.16, 43.72], [-3.19, -1.99, 43.25], [-1.7, 6.95, 42.42], [-0.59, 1.24, 42.43], [-2.53, -0.44, 42.43], [-2.14, 5.33, 41.61], [-1.08, -0.16, 41.1], [-3.1, 6.44, 40.28], [-7.37, 3.02, 40.28], [-5.43, 4.69, 40.28], [-3.19, -1.99, 39.46], [-3.72, 0.75, 38.96], [-3.81, 5.12, 38.14], [-2.71, -0.59, 38.14], [-4.64, -2.27, 38.14], [-1.08, -0.16, 37.32], [-3.19, -1.99, 36.82], [-2.05, 0.96, 36.0], [-3.15, 6.67, 36.0], [-7.55, 2.86, 36.0], [-2.14, 5.33, 35.17], [-1.08, -0.16, 34.69], [-2.74, -0.38, 33.85], [-1.64, 6.74, 33.84], [-3.61, 5.03, 33.84], [-3.19, -1.99, 32.87], [-3.71, 0.76, 32.57], [-4.14, -0.79, 31.74], [-5.35, 4.81, 31.74], [-3.26, 6.46, 31.73], [-1.09, -0.19, 31.45], [-4.25, 3.5, 46.86], [-5.92, 3.22, 46.71], [-3.17, 2.19, 46.71], [-5.24, 0.52, 46.71], [-6.36, 1.67, 45.86], [-2.14, 5.33, 45.58], [-7.35, 2.8, 44.59], [-6.84, 0.25, 44.59], [-4.89, 1.96, 44.59], [-4.25, 3.5, 43.72], [-6.36, 1.67, 43.25], [-3.28, 2.38, 42.42], [-3.76, 4.89, 42.43], [-5.7, 3.22, 42.43], [-3.72, 0.75, 41.61], [-4.25, 3.5, 41.1], [-4.69, 1.87, 40.28], [-2.62, 3.93, 40.28], [-7.02, 0.12, 40.28], [-6.36, 1.67, 39.46], [-5.3, -3.82, 38.96], [-5.39, 0.55, 38.14], [-5.87, 3.07, 38.14], [-1.48, 6.88, 38.14], [-4.25, 3.5, 37.32], [-6.36, 1.67, 36.82], [-5.21, 4.62, 36.0], [-4.73, 2.1, 36.0], [-2.8, 3.78, 36.0], [-3.72, 0.75, 35.17], [-4.25, 3.49, 34.7], [-5.9, 3.27, 33.83], [-3.23, 2.17, 33.83], [-5.19, 0.47, 33.84], [-6.36, 1.67, 32.84], [-5.32, -3.82, 32.57], [-7.34, 2.86, 31.69], [-6.91, 0.23, 31.7], [-4.84, 1.91, 31.7], [-4.26, 3.51, 31.57], [-5.83, -1.07, 46.86], [-1.17, 4.13, 46.71], [-4.75, -2.38, 46.71], [-0.49, 1.43, 46.71], [-1.61, 2.58, 45.86], [-3.72, 0.75, 45.58], [-2.6, 3.71, 44.59], [-2.09, 1.16, 44.59], [-6.47, -2.61, 44.59], [-5.83, -1.08, 43.72], [-1.61, 2.58, 43.25], [-4.86, -2.19, 42.42], [-5.35, 0.32, 42.43], [-0.95, 4.13, 42.43], [-5.3, -3.82, 41.61], [-5.83, -1.07, 41.1], [-6.27, -2.7, 40.28], [-4.2, -0.64, 40.28], [-2.27, 1.03, 40.28], [-1.61, 2.58, 39.46], [-2.14, 5.33, 38.96], [-0.64, 1.47, 38.14], [-1.12, 3.98, 38.14], [-3.06, 2.3, 38.14], [-5.83, -1.07, 37.32], [-1.61, 2.58, 36.82], [-6.8, 0.04, 36.0], [-6.32, -2.47, 36.0], [-4.38, -0.8, 36.0], [-5.3, -3.81, 35.17], [-5.83, -1.07, 34.7], [-1.15, 4.19, 33.83], [-4.82, -2.4, 33.85], [-0.44, 1.39, 33.84], [-1.6, 2.58, 32.83], [-2.13, 5.32, 32.57], [-2.58, 3.78, 31.71], [-2.15, 1.14, 31.7], [-6.42, -2.65, 31.71], [-5.81, -1.06, 31.54]], "largest_force_eV_per_A": 0.103}, "run_times": ["structure search with the learned potential PET-MAD and D3 (204 atoms): 499 s on 16 vCPUs (AMD EPYC).", "r²SCAN+rVV10 potentials and edges of a bulk crystal in our DFT code, 2 runs (6 to 10 atoms): 7 to 8 s each on 16 vCPUs (AMD EPYC).", "HSE06 band edges of a bulk crystal in our DFT code, 2 runs (6 to 10 atoms): 10 to 20 s each on 16 vCPUs (AMD EPYC, Intel Xeon).", "r²SCAN+rVV10 relaxation of a slab in our DFT code, 3 runs (84 to 204 atoms): 42 to 883 s each on 16 vCPUs (AMD EPYC, Intel Xeon).", "r²SCAN+rVV10 single point of a slab in our DFT code, 3 runs (84 to 204 atoms): 54 to 347 s each on 16 vCPUs (AMD EPYC, Intel Xeon)."]}